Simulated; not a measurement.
{"material": "Immm Sr₂PdO₃(001) on P6₃mc InN(10-10)", "family": "junctions of semiconductors and insulators", "design": {"substrate": "InN", "film": "Sr2PdO3", "fit": 1}, "method": "One abrupt interface between two stoichiometric slabs in vacuum, at 0 K, with the film strained to the substrate. Indices are on the axes of each space group's standard setting. Each crystal was relaxed beforehand in r²SCAN+rVV10 in VASP. The learned potential PET-MAD ranked its faces and endings, and with D3 chose the arrangement, and but for magnetic metals and some other magnets set the film's thinning and inner displacements and each slab's far face, which DFT holds as they are. r²SCAN+rVV10 in our DFT code (PAW, 480 eV, dipole correction) relaxed up to 6 Å on each side of the interface, and the same atoms of each slab alone, for up to three pairs of endings. The values are those of the pair with the highest work of separation less the cost of its two cuts, which is the potential's. Band edges are those of the unstrained bulk crystals in HSE06, plus any spin–orbit shift from r²SCAN in VASP, lined up by the atoms' potentials in each slab's middle, and followed to the interface along any field there.", "check_against_measurements": {"summary": "The valence offsets were compared with published measurements on 103 pairs, whatever face was measured, and the conduction offsets on 40, many of them derived from measured gaps. They were 0.91 and 0.93 eV off (root mean square). Half of the valence offsets were within 0.38 eV, but 19 missed by over 1 eV, and the worst by 3.9 eV. Sorted afterwards, those with a face that is said to be made neutral by a partly filled plane, or with a warning of a field, did no better than predicting no change, and those with a gap of over 6 eV were about 1.2 eV off. The work and the dipole are unchecked. About a fifth of the library was added after this comparison: most of its magnets, ordered alloys and semimetals, every crystal of over 24 atoms, and those with Pr, Nd or a noble gas.", "properties": {"valence offset": {"bar": "missed, with a mean error in a change of 0.92 eV, against a bar of 0.35 and 1.76 for predicting no change", "least_change_taken_as_resolved": "0.95 eV"}, "conduction offset": {"bar": "missed, with a mean error in a change of 0.70 eV, against a bar of 0.35 and 1.42 for predicting no change", "least_change_taken_as_resolved": "0.95 eV"}}}, "known_limit": "Our DFT code often warns that a k-mesh, which is shifted off Γ, lacks the crystal's symmetry. For 107 bulk crystals with that warning, the HSE06 gaps were within 0.1 eV of VASP's. Its effect on the slabs is untested.", "warnings": ["Nothing tests whether the two crystals would react, or whether this interface could be grown. Other faces, endings or oxygen contents can give very different values."], "caution": "Some of these results are doubtful; see the notes after them.", "substrate": {"formula": "InN", "space_group": "P6_3mc", "lattice_lengths_A": [3.54, 3.54, 5.723], "face": "(10-10)", "cells_in_the_ending": 1, "outer_planes_before_relaxing": "InN, InN at 1.0 Å", "hse06_gap_eV": 0.68, "r2scan_rvv10_gap_without_spin_orbit_coupling_eV": 0.04, "spin_orbit_coupling_included": true, "bare_ionisation_energy_eV": 5.9, "bare_electron_affinity_eV": 5.22}, "film": {"formula": "Sr2PdO3", "space_group": "Immm", "lattice_lengths_A": [3.518, 3.992, 12.779], "face": "(001)", "cells_in_the_ending": 1, "outer_planes_before_relaxing": "SrO, PdO at 2.0 Å", "note": "The lattice lengths are the unstrained crystal's, and the bare levels the strained film's.", "hse06_gap_eV": 2.03, "r2scan_rvv10_gap_without_spin_orbit_coupling_eV": 0.57, "spin_orbit_coupling_included": true, "bare_ionisation_energy_eV": 3.74, "bare_electron_affinity_eV": 1.71}, "fit": "3 cells of Sr₂PdO₃(001) on 2 of InN(10-10), with [100] along [1-210], in 40.5 Å² and 136 atoms; the film is strained by +0.6% and −4.4% in the plane and +1.2% along its normal", "values": {"valence_offset_eV": -0.27, "conduction_offset_eV": 1.07, "work_of_separation_J_per_m2": 1.18, "shortest_distance_across_A": 2.21, "interface_dipole_eV": -2.43, "alignment": "straddling (type I), with the lower conduction edge in InN and the higher valence edge in InN"}, "standard_errors": {"valence_offset_eV": 0.2, "conduction_offset_eV": 0.2, "interface_dipole_eV": 0.2}, "definitions": {"valence_offset_eV": "The film's valence edge less the substrate's.", "conduction_offset_eV": "The film's conduction edge less the substrate's.", "work_of_separation_J_per_m2": "The energy to part the interface into two relaxed slabs, with the film still strained.", "shortest_distance_across_A": "The shortest distance between an atom of the substrate and one of the film.", "interface_dipole_eV": "How far joining raises the film's levels against the substrate's, from where a common vacuum level puts them.", "standard_errors": "Rough allowances for tied endings, a field in a slab, charge in r²SCAN's bands or a semimetal's gap on the k-mesh. They aren't statistical, and leave out the method's own error."}, "search": ["the learned potential PET-MAD, with D3's dispersion, relaxed 32 placings, and has a work of separation of 1.12 J/m² for this one", "InN ends, before relaxing and in one cell of its face, in InN, InN at 1.0 Å", "Sr₂PdO₃ ends, before relaxing and in one cell of its face, in SrO, PdO at 2.0 Å"], "other_endings": [], "bonding": "shortest distance across 2.21 Å (O–In, the film's atom first); contacts within 1.17 times their covalent radii and 0.7 Å of both atoms' shortest: O–In 4.9 per nm² at 2.21–2.24 Å, Sr–N 7.4 per nm² at 2.73–3.02 Å, Sr–In 4.9 per nm² at 3.31–3.53 Å", "structure": {"cell_A": [[3.54, 0.0, 0.0], [0.0, 11.446, 0.0], [0.0, 0.0, 61.44]], "symbols": "In N In N In N In N In N In N In N In N In N In N In N In N In N In N In N In N In N In N In N In N In N In N In N In N In N In N In N In N In N In N In N In N O Sr Pd O Sr O O Sr Pd O Sr O O Sr Pd O Sr O O Sr Pd O Sr O O Sr Pd O Sr O O Sr Pd O Sr O O Sr Pd O Sr O O Sr Pd O Sr O O Sr Pd O Sr O O Sr Pd O Sr O O Sr Pd O Sr O O Sr Pd O Sr O", "substrate_atoms": 64, "positions_from_the_learned_potential_A": [[1.77, 11.27, 6.86], [1.77, 3.54, 6.57], [3.54, 2.88, 7.5], [3.54, 0.72, 7.58], [3.54, 11.44, 9.68], [3.54, 3.56, 9.62], [1.77, 2.89, 10.63], [1.77, 0.71, 10.64], [1.77, 0.01, 12.69], [1.77, 3.57, 12.69], [0.0, 2.87, 13.71], [0.0, 0.7, 13.71], [3.54, 0.01, 15.75], [3.54, 3.57, 15.75], [1.77, 2.87, 16.78], [1.77, 0.7, 16.78], [1.77, 0.01, 18.82], [1.77, 3.57, 18.82], [0.0, 2.87, 19.84], [0.0, 0.7, 19.84], [3.54, 0.01, 21.89], [3.54, 3.57, 21.89], [1.77, 2.87, 22.91], [1.77, 0.7, 22.91], [1.77, 0.0, 24.96], [1.77, 3.56, 24.95], [0.0, 2.79, 25.93], [3.54, 0.63, 26.0], [3.53, 0.06, 28.13], [0.01, 3.59, 27.92], [1.79, 3.0, 28.9], [1.76, 0.89, 29.02], [1.77, 5.55, 6.86], [1.77, 9.26, 6.57], [3.54, 8.6, 7.5], [3.54, 6.45, 7.58], [3.54, 5.71, 9.68], [3.54, 9.28, 9.62], [1.77, 8.61, 10.63], [1.77, 6.44, 10.64], [1.77, 5.73, 12.69], [1.77, 9.29, 12.69], [0.0, 8.6, 13.71], [0.0, 6.43, 13.71], [3.54, 5.73, 15.75], [3.54, 9.29, 15.75], [1.77, 8.6, 16.78], [1.77, 6.43, 16.78], [1.77, 5.73, 18.82], [1.77, 9.29, 18.82], [0.0, 8.6, 19.84], [0.0, 6.43, 19.84], [3.54, 5.73, 21.89], [3.54, 9.29, 21.89], [1.77, 8.6, 22.91], [1.77, 6.43, 22.91], [1.77, 5.73, 24.91], [1.78, 9.29, 24.99], [0.01, 8.65, 26.04], [3.54, 6.5, 25.85], [3.54, 5.71, 27.81], [0.02, 9.25, 28.25], [1.79, 8.26, 29.03], [1.76, 6.16, 28.92], [0.21, 5.6, 54.87], [1.92, 7.51, 54.74], [0.24, 5.6, 52.81], [3.49, 3.7, 52.84], [1.91, 3.7, 50.91], [0.19, 5.6, 50.74], [1.94, 3.7, 48.42], [0.17, 5.6, 48.25], [1.94, 3.7, 46.35], [1.94, 5.6, 46.35], [0.17, 5.6, 44.45], [1.94, 3.7, 44.28], [0.17, 5.6, 41.95], [1.94, 7.51, 41.78], [0.17, 5.6, 39.88], [0.17, 3.7, 39.88], [1.94, 3.7, 37.98], [0.17, 5.6, 37.81], [1.87, 7.35, 35.43], [0.1, 5.58, 35.21], [1.81, 7.49, 33.35], [1.38, 5.61, 32.94], [3.31, 5.62, 31.11], [1.88, 7.83, 31.25], [0.21, 1.79, 54.87], [1.92, 3.7, 54.74], [0.24, 1.79, 52.81], [3.49, 11.33, 52.84], [1.91, 11.33, 50.91], [0.19, 1.79, 50.74], [1.94, 11.33, 48.42], [0.17, 1.79, 48.25], [1.94, 11.33, 46.35], [1.94, 1.79, 46.35], [0.17, 1.79, 44.45], [1.94, 11.33, 44.28], [0.17, 1.79, 41.95], [1.94, 3.7, 41.78], [0.17, 1.79, 39.88], [0.17, 11.33, 39.88], [1.94, 11.33, 37.98], [0.17, 1.79, 37.81], [1.89, 3.77, 35.33], [0.25, 1.82, 35.31], [1.83, 3.7, 33.23], [2.34, 1.82, 33.36], [0.17, 1.53, 31.32], [1.81, 3.53, 31.06], [0.21, 9.42, 54.87], [1.92, 11.33, 54.74], [0.24, 9.42, 52.81], [3.49, 7.51, 52.84], [1.91, 7.51, 50.91], [0.19, 9.42, 50.74], [1.94, 7.51, 48.42], [0.17, 9.42, 48.25], [1.94, 7.51, 46.35], [1.94, 9.42, 46.35], [0.17, 9.42, 44.45], [1.94, 7.51, 44.28], [0.17, 9.42, 41.95], [1.94, 11.33, 41.78], [0.17, 9.42, 39.88], [0.17, 7.51, 39.88], [1.94, 7.51, 37.98], [0.17, 9.42, 37.81], [1.98, 11.41, 35.61], [0.27, 9.42, 35.4], [1.95, 11.35, 33.56], [2.11, 9.39, 33.72], [0.13, 9.52, 31.73], [1.91, 11.22, 31.59]], "relaxed_positions_A": [[1.77, 11.27, 6.86], [1.77, 3.54, 6.57], [3.54, 2.88, 7.5], [3.54, 0.72, 7.58], [3.54, 11.44, 9.68], [3.54, 3.56, 9.62], [1.77, 2.89, 10.63], [1.77, 0.71, 10.64], [1.77, 0.01, 12.69], [1.77, 3.57, 12.69], [0.0, 2.87, 13.71], [0.0, 0.7, 13.71], [3.54, 0.01, 15.75], [3.54, 3.57, 15.75], [1.77, 2.87, 16.78], [1.77, 0.7, 16.78], [1.77, 0.01, 18.82], [1.77, 3.57, 18.82], [0.0, 2.87, 19.84], [0.0, 0.7, 19.84], [3.54, 0.01, 21.89], [3.54, 3.57, 21.89], [1.77, 2.87, 22.91], [1.77, 0.7, 22.91], [1.77, 0.0, 24.96], [1.77, 3.55, 24.95], [0.0, 2.78, 25.94], [3.54, 0.63, 26.0], [3.52, 0.05, 28.14], [0.01, 3.58, 27.93], [1.79, 2.99, 28.91], [1.75, 0.87, 29.01], [1.77, 5.55, 6.86], [1.77, 9.26, 6.57], [3.54, 8.6, 7.5], [3.54, 6.45, 7.58], [3.54, 5.71, 9.68], [3.54, 9.28, 9.62], [1.77, 8.61, 10.63], [1.77, 6.44, 10.64], [1.77, 5.73, 12.69], [1.77, 9.29, 12.69], [0.0, 8.6, 13.71], [0.0, 6.43, 13.71], [3.54, 5.73, 15.75], [3.54, 9.29, 15.75], [1.77, 8.6, 16.78], [1.77, 6.43, 16.78], [1.77, 5.73, 18.82], [1.77, 9.29, 18.82], [0.0, 8.6, 19.84], [0.0, 6.43, 19.84], [3.54, 5.73, 21.89], [3.54, 9.29, 21.89], [1.77, 8.6, 22.91], [1.77, 6.43, 22.91], [1.77, 5.73, 24.92], [1.78, 9.28, 24.99], [0.01, 8.65, 26.04], [3.54, 6.5, 25.84], [3.53, 5.7, 27.81], [0.02, 9.25, 28.24], [1.79, 8.25, 29.03], [1.75, 6.15, 28.92], [0.21, 5.61, 54.88], [1.93, 7.52, 54.74], [0.25, 5.61, 52.82], [3.5, 3.7, 52.84], [1.92, 3.7, 50.91], [0.2, 5.61, 50.74], [1.95, 3.7, 48.42], [0.18, 5.61, 48.25], [1.95, 3.7, 46.35], [1.95, 5.61, 46.35], [0.18, 5.61, 44.45], [1.95, 3.7, 44.28], [0.18, 5.61, 41.96], [1.95, 7.52, 41.79], [0.18, 5.61, 39.89], [0.18, 3.7, 39.88], [1.95, 3.7, 37.98], [0.18, 5.61, 37.81], [1.87, 7.36, 35.42], [0.11, 5.58, 35.22], [1.82, 7.5, 33.35], [1.35, 5.62, 32.95], [3.29, 5.62, 31.11], [1.89, 7.84, 31.24], [0.21, 1.8, 54.88], [1.93, 3.7, 54.74], [0.25, 1.79, 52.82], [3.5, 11.33, 52.84], [1.92, 11.33, 50.91], [0.2, 1.79, 50.74], [1.95, 11.33, 48.42], [0.18, 1.8, 48.25], [1.95, 11.33, 46.35], [1.95, 1.8, 46.35], [0.18, 1.8, 44.45], [1.95, 11.33, 44.28], [0.18, 1.8, 41.96], [1.95, 3.7, 41.79], [0.18, 1.8, 39.89], [0.18, 11.33, 39.88], [1.95, 11.33, 37.98], [0.18, 1.79, 37.81], [1.9, 3.77, 35.34], [0.25, 1.82, 35.33], [1.83, 3.71, 33.24], [2.35, 1.83, 33.36], [0.17, 1.54, 31.34], [1.8, 3.54, 31.06], [0.21, 9.43, 54.88], [1.93, 11.33, 54.74], [0.25, 9.42, 52.82], [3.5, 7.52, 52.84], [1.92, 7.52, 50.91], [0.2, 9.42, 50.74], [1.95, 7.52, 48.42], [0.18, 9.43, 48.25], [1.95, 7.52, 46.35], [1.95, 9.43, 46.35], [0.18, 9.43, 44.45], [1.95, 7.52, 44.28], [0.18, 9.43, 41.96], [1.95, 11.33, 41.79], [0.18, 9.43, 39.89], [0.18, 7.52, 39.88], [1.95, 7.52, 37.98], [0.18, 9.43, 37.81], [1.99, 11.41, 35.61], [0.28, 9.43, 35.41], [1.94, 11.36, 33.56], [2.14, 9.4, 33.71], [0.13, 9.53, 31.72], [1.91, 11.24, 31.58]], "largest_force_eV_per_A": 0.07}, "notes_on_the_results": {"warnings": ["r²SCAN all but closes InN's gap, so its edges are less sure.", "In r²SCAN's narrower gaps the two crystals' bands overlap, so charge that passes between them may make the offsets too small."]}, "run_times": ["structure search with the learned potential PET-MAD and D3 (136 atoms): 172 s on 16 vCPUs (AMD EPYC).", "r²SCAN+rVV10 potentials and edges of a bulk crystal in our DFT code, 2 runs (4 to 6 atoms): 4 to 5 s each on 16 vCPUs (AMD EPYC).", "HSE06 band edges of a bulk crystal in our DFT code, 2 runs (4 to 6 atoms): 6 to 12 s each on 16 vCPUs (AMD EPYC).", "r²SCAN+rVV10 relaxation of a slab in our DFT code, 3 runs (64 to 136 atoms): 51 to 311 s each on 16 vCPUs (AMD EPYC).", "r²SCAN+rVV10 single point of a slab in our DFT code, 3 runs (64 to 136 atoms): 22 to 186 s each on 16 vCPUs (AMD EPYC)."]}